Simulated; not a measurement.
{"reaction": "Ni(CH2CHCH2)2 + Si2H6 → NiH(CH2CHCH2) + CH2CHCH2SiH2SiH3", "what": "Exchange of ligands in the gas: CH2CHCH2 on Ni changes places with H on the Si of Si2H6.", "abbreviations": {"CH2CHCH2": "allyl"}, "about": "One reaction of two uncharged molecules in the gas. The first is a precursor for atomic layer or chemical vapour deposition, a fragment of one or the product of its earlier exchanges, and the other a co-reactant, etchant, by-product or radical that it may meet. Such reactions run where doses overlap, and are only analogues of those on a surface. The reaction was listed by rule, so the same pair may react faster in another way, and its molecules may never have been made. Each is taken as a monomer, though some, such as BH3 and many of Al's, dimerise. Formulas show which atoms are joined, and no multiple bonds.", "method": {"program": "PySCF 2.15.1, in Gaussian basis sets with density fitting. Elements beyond Kr have scalar-relativistic core potentials, and lighter ones no relativity.", "search": "The learned potential OrbMol-v2 searched each molecule's shapes, conformers and spins. It sought the path from random guesses with the bonds half made, and by drawing the free molecules together, and followed each saddle down on both sides. Isomers of one complex are taken to interconvert freely.", "structures": "The lowest few forms of each molecule and the lowest path's saddles were relaxed in ωB97X-D3(BJ), in def2-TZVP with def2-SVP on C and H. So were that path's intermediates, and the reactants' complex and the deepest one where the potential binds them by over 34 kJ/mol, in one whole spin. That functional also gave the harmonic vibrations (by finite differences), the dipoles, the Mayer bond orders and the Hirshfeld charges, whose free atoms are spherical, spin-restricted Hartree–Fock ones.", "energies": "Single points on those structures in def2-TZVPD, with no counterpoise correction. ωB97M-V is the main method, and each molecule has the spin that is lowest in it. Open shells are unrestricted, and so is a singlet saddle, pair's complex or molecule with a partly filled d shell, where ωB97X-D3(BJ) finds that lower. Those states were tested for stability only in that functional, from which the others start. The d⁰ molecules of Cr, Ru and Os were tested too, unless a doubt says otherwise, but are taken as open shells only where all four functionals prefer that by 8 kJ/mol or more, since exact exchange favours it. Other singlet molecules are restricted and untested. r²SCAN has no exact exchange, and usually puts barriers too low. Spin–orbit coupling is left out, but for the levels of free O, OH and halogen atoms, which are from separate first-order PBE0 runs in our DFT code.", "CCSD(T)": "On restricted Hartree–Fock orbitals with a frozen core, in def2-TZVPP, plus MP2's change on going to def2-QZVPP. It isn't extrapolated to a complete basis. Transition metals' outer s and p shells, and the d shells of Ga to Br and In to I, are correlated in these valence bases with no counterpoise correction, which overbinds their saddles and complexes (by up to 26 kJ/mol, or 39%, in a few tests in MP2).", "thermal_terms": "Ideal gases at 1 bar, of rigid rotors with unscaled harmonic vibrations, each in one conformer. The entropy of modes under about 100 cm⁻¹ is damped by Grimme's formula. All the methods share these terms.", "rates": "Transition-state theory from the free reactants over each saddle, with Eckart's tunnelling. That is in series with their meeting, as hard spheres 5 Å across, and with the products' parting, by detailed balance with such a meeting (or for a single product, with its falling apart at kT/h). They're forward rates, in the limit of high pressure, with any complex in a steady state. An error of 10 kJ/mol changes one eightfold at 300 °C. The shared entropies' error can be tenfold too, and isn't in the spread."}, "known_errors": ["Against measurements on small molecules, ωB97M-V missed three of our five marks. Its reaction enthalpies are off by 7 kJ/mol on average (8%) in 27 cases with no transition metal, which passed, and by 20 (24%) in 14 with one, which missed. Its 16 rates of abstraction are off threefold on average, which passed. Its 12 other rates are off twentyfold, and their changes between like cases by 106%, which missed. The worst are its only two of transition metals: Ti(NMe2)4 with NH3 is ten million times too slow, for no known reason, and Fe(CO)4 with H2, which changes spin, 20,000 times too fast. Its 20 activation energies are off by 7 kJ/mol (42%), which missed. In that order CCSD(T), which lacks that Ti case, is off by 6%, 16%, elevenfold, eightfold and 21%. Four more cases have no calculated rate. Nearly all the rates are of silanes and germanes, and none is of Mo, W, Ru, Rh or Ir, nor of an exchange between centres, a silylation, an addition to an oxo or a transfer of O.", "In 47 random cases with a rate, most of them small, a separate search from other random starts gave one over ten times higher in 1 (2%), by 300,000 times, and over ten times lower in 2.", "DFT refines only the potential's lowest saddle for a stage, unless that fails. "], "molecules": {"Ni(CH2CHCH2)2": {"spin": "singlet", "reacting_bonds": ["Ni–C 1.97 Å, order 0.49; summed over that group's 3 donor atoms, 1.75"], "charges_e": ["Ni +0.10"], "dipole_D": 0.0, "symmetry_number": 2}, "Si2H6": {"spin": "singlet", "reacting_bonds": ["Si–H 1.49 Å, order 0.95"], "charges_e": ["Si +0.20"], "dipole_D": 0.0, "symmetry_number": 6}, "NiH(CH2CHCH2)": {"spin": "singlet", "other_spins_over_it_kJ_mol": {"triplet": {"ωB97M-V": 28.4, "PW6B95-D3(BJ)": 27.1, "PBE0-D3(BJ)": 21.4, "r²SCAN-D4": 45.0}}, "reacting_bonds": ["Ni–H 1.49 Å, order 0.83"], "charges_e": ["Ni +0.13"], "dipole_D": 2.23, "symmetry_number": 1}, "CH2CHCH2SiH2SiH3": {"spin": "singlet", "reacting_bonds": ["Si–C 1.89 Å, order 1.04"], "charges_e": ["Si +0.23"], "dipole_D": 0.81, "symmetry_number": 1}}, "reaction_enthalpy_at_298_K_kJ_mol": {"ωB97M-V": 132.6, "PW6B95-D3(BJ)": 142.5, "PBE0-D3(BJ)": 141.0, "r²SCAN-D4": 162.1, "CCSD(T)": 158.4, "range": "29.5 kJ/mol, 20% of their mean size", "signs": "agree"}, "of_which_zero_point_kJ_mol": -1.8, "reaction_entropy_at_298_K_J_mol_K": 48.3, "ωB97M-V_reaction_free_energy_at_1_bar_kJ_mol": {"100 °C": 115.0, "200 °C": 110.8, "300 °C": 106.8, "400 °C": 102.8}, "paths": [{"whole_spin": "singlet", "tries": 80, "path": "The lowest found. A lower one may exist.", "stages": [{"saddle_between": "the reactants' complex and the products' complex, by descents on the potential, whose saddle is like this one", "imaginary_mode_cm-1": "135i", "enthalpy_over_the_free_reactants_at_298_K_kJ_mol": {"ωB97M-V": 63.3, "PW6B95-D3(BJ)": 66.3, "PBE0-D3(BJ)": 56.2, "r²SCAN-D4": 49.2, "range": "17.1 kJ/mol, 29% of their mean size", "signs": "agree"}, "of_which_zero_point_kJ_mol": 7.8, "entropy_at_298_K_J_mol_K": -165.6, "parting": ["Ni–C 2.08 Å, order 0.36; summed over that group's 3 donor atoms, 1.01", "Si–H 2.13 Å, order 0.18"], "forming": ["Ni–H 1.47 Å, order 0.66", "Si–C 2.11 Å, order 0.72"], "other_bonds_between_the_two": ["Ni–Si 2.34 Å, order 0.43"], "charge_on_the_first_reactants_atoms_e": 0.12, "structure_Å": "Ni 0.00 0.00 0.00; C 0.04 2.14 0.01; H 0.31 2.84 -0.81; H -0.57 2.67 0.74; C 1.26 1.53 0.61; H 1.35 1.58 1.70; C 2.21 0.88 -0.11; H 2.24 0.92 -1.20; H 3.06 0.41 0.40; C -0.45 -1.92 -0.06; H -1.01 -2.33 -0.90; H 0.50 -2.42 0.17; C -1.17 -1.27 0.99; H -2.24 -1.08 0.87; C -0.44 -0.56 1.95; H -0.96 0.10 2.65; H 0.55 -0.92 2.27; Si -0.49 1.57 -3.49; H -1.26 2.50 -4.37; H -0.44 0.24 -4.17; H 0.90 2.08 -3.41; Si -1.36 1.35 -1.35; H 0.14 -0.16 -1.46; H -2.38 0.26 -1.35; H -2.22 2.55 -1.09"}], "lowest_complexes_found": [{"what": "the products' complex", "enthalpy_over_the_free_reactants_at_298_K_kJ_mol": {"ωB97M-V": -24.2, "PW6B95-D3(BJ)": -13.5, "PBE0-D3(BJ)": -21.9, "r²SCAN-D4": -18.8, "range": "10.7 kJ/mol, 55% of their mean size", "signs": "agree"}, "entropy_at_298_K_J_mol_K": -148.0, "parting": ["Ni–C 3.52 Å, order 0.00", "Si–H 1.73 Å, order 0.40"], "forming": ["Ni–H 1.49 Å, order 0.50", "Si–C 1.90 Å, order 1.01"], "other_bonds_between_the_two": ["Ni–Si 2.25 Å, order 0.66", "Ni–Si 2.28 Å, order 0.59", "C–Si 2.68 Å, order 0.25"], "charge_on_the_first_reactants_atoms_e": 0.0}]}], "rates": {"°C": [100, 200, 300, 400], "log10_rate_constant_cm3_per_molecule_and_s": {"ωB97M-V": [-25.6, -22.2, -20.7, -19.8], "PW6B95-D3(BJ)": [-27.0, -22.9, -21.0, -20.0], "PBE0-D3(BJ)": [-26.8, -22.6, -20.3, -19.2], "r²SCAN-D4": [-29.7, -24.9, -21.8, -19.7], "range": [4.1, 2.7, 1.5, 0.8]}, "ωB97M-V_log10_chance_per_collision": [-16.1, -12.8, -11.3, -10.4], "ωB97M-V_limited_at_300_°C_by": "a saddle", "ωB97M-V_tunnelling_factor_at_the_highest_saddle": [1.0, 1.0, 1.0, 1.0]}, "doubts": ["Some of these results are doubtful; see the notes after them."], "notes_on_the_results": {"doubts": ["CCSD(T) is unsure for Ni(CH2CHCH2)2, whose T1 diagnostic is 0.046.", "CCSD(T) is unsure for NiH(CH2CHCH2), whose T1 diagnostic is 0.063."]}, "run_times": ["search over shapes, conformers and spins, with the learned potential OrbMol-v2, 4 runs (8 to 17 atoms): 16 to 75 s each on 4 vCPUs (AMD EPYC, Intel Xeon).", "ωB97X-D3(BJ) relaxations and vibrations, and single points in four functionals, in PySCF, 3 runs (10 to 17 atoms): 366 to 743 s each on 8 vCPUs (AMD EPYC, Intel Xeon).", "ωB97X-D3(BJ) relaxations and vibrations, and single points in four functionals, in PySCF (8 atoms): 60 s on 4 vCPUs (AMD EPYC).", "search for a reaction's path, with the learned potential OrbMol-v2 (25 atoms): 1,141 s on 16 vCPUs (AMD EPYC).", "ωB97X-D3(BJ) saddle search and vibrations, and single points in four functionals, in PySCF (25 atoms): 3,579 s on 8 vCPUs (AMD EPYC).", "ωB97X-D3(BJ) relaxation of a complex, its vibrations, and single points in four functionals, in PySCF (25 atoms): 4,514 s on 8 vCPUs (AMD EPYC).", "CCSD(T) in a triple-zeta basis, and MP2 in that and a quadruple-zeta one, in PySCF (17 atoms): 2,393 s on 32 vCPUs (AMD EPYC).", "CCSD(T) in a triple-zeta basis, and MP2 in that and a quadruple-zeta one, in PySCF (8 atoms): 59 s on 4 vCPUs (AMD EPYC).", "CCSD(T) in a triple-zeta basis, and MP2 in that and a quadruple-zeta one, in PySCF (10 atoms): 546 s on 8 vCPUs (Intel Xeon).", "CCSD(T) in a triple-zeta basis, and MP2 in that and a quadruple-zeta one, in PySCF (15 atoms): 552 s on 16 vCPUs (Intel Xeon)."]}